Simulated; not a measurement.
{"material": "I4/mmm ZrAl₃(001) on Pa-3 ZnSe₂(100)", "family": "metals on semiconductors and insulators", "design": {"substrate": "ZnSe2", "film": "ZrAl3", "fit": 1}, "method": "One abrupt interface between two stoichiometric slabs in vacuum, at 0 K, with the film strained to the substrate. Indices are on the axes of each space group's standard setting. Each crystal was relaxed beforehand in r²SCAN+rVV10 in VASP. The learned potential PET-MAD ranked its faces and endings, and with D3 chose the arrangement, and but for magnetic metals and some other magnets set the film's thinning and inner displacements and each slab's far face, which DFT holds as they are. r²SCAN+rVV10 in our DFT code (PAW, 480 eV, dipole correction) relaxed up to 6 Å on each side of the interface, and the same atoms of each slab alone, for up to three pairs of endings. The values are those of the pair with the highest work of separation less the cost of its two cuts, which is the potential's less what the bare slabs gain in DFT. Band edges are those of the unstrained bulk crystals in HSE06, plus any spin–orbit shift from r²SCAN in VASP, lined up by the atoms' potentials in each slab's middle, and followed to the interface along any field there.", "check_against_measurements": {"summary": "The barriers were compared with published measurements on 249 pairs, whatever face was measured and with a pair's two barriers related by its measured gap, and were 0.45 eV off for electrons and 0.53 for holes (root mean square), with the largest misses on wide gaps. Their differences between two substrates under one metal beat predicting none, though for electrons only narrowly without the gaps of over 5 eV, but those between two metals on one substrate didn't: they were 0.44 eV off against 0.38, though 70% of those measured at 0.2 eV or more had the right sign. The works were compared with those of 62 pairs, mostly from liquid drops on ceramics or glass and then raised by 28% (the median by which the solid metals' calculated surface energies exceed their liquids' measured surface tensions), and were 0.76 J/m² too high on average, most of all on nitrides, SiC and diamond, and their differences were worse than predicting none (1.04 against 0.54 J/m²). The dipole is unchecked. Where two metals' barriers were calculated to differ by 0.65 eV or more, the measured difference was typically a third of that, so a ranking of metals is the calculation's, and may not hold in real contacts. The 25 electron barriers that were calculated at 0.6 eV or less, with 1.5 eV or more for holes, were 0.5 eV too low on average. About a fifth of the library was added after this comparison: most of its magnets, ordered alloys and semimetals, every crystal of over 24 atoms, and those with Pr, Nd or a noble gas. Eleven electron barriers with those metals, seven of them Cr's, were then 0.77 eV off, or 0.43 without Cr on BN, which was 2.2 eV too low. Three more were stopped unfinished.", "properties": {"electron barrier": {"bar": "missed, with an error in a change of substrate of 0.63 eV, against a bar of 0.40 and 1.31 for predicting no change", "least_change_taken_as_resolved": "0.65 eV"}, "hole barrier": {"bar": "missed, with an error in a change of substrate of 0.80 eV, against a bar of 0.40 and 1.71 for predicting no change", "least_change_taken_as_resolved": "0.8 eV"}}, "failed": {"a barrier's change between two metals on one substrate": "an error of 0.44 eV, against a bar of 0.40 and 0.38 for predicting no change", "work of separation": "an error in a change of 1.04 J/m², against a bar of 0.45 and 0.54 for predicting no change"}}, "known_limit": "Against measurements of liquid metals on crystals with a gap, this method's works of separation did worse than predicting no change. They are those of ideal, clean faces, and can be many times the measured ones, above all on diamond, SiC and nitrides.", "warnings": ["Nothing tests how far the two crystals would react in time, or whether this interface could be grown. Other faces, endings or oxygen contents can give very different values."], "caution": "Some of these results are doubtful; see the notes after them.", "substrate": {"formula": "ZnSe2", "space_group": "Pa-3", "lattice_lengths_A": [6.28, 6.28, 6.28], "face": "(100)", "cells_in_the_ending": 1, "outer_planes_before_relaxing": "Se₂, Zn₂ at 0.7 Å, Se₂ at 1.4 Å", "on_the_relaxed_bare_face": "each element's outermost atom lies at a depth of 0.0 Å for Se and 1.0 Å for Zn", "hse06_gap_eV": 1.65, "r2scan_rvv10_gap_without_spin_orbit_coupling_eV": 1.12, "spin_orbit_coupling_included": true, "bare_ionisation_energy_eV": 5.35, "bare_electron_affinity_eV": 3.7}, "film": {"formula": "ZrAl3", "space_group": "I4/mmm", "lattice_lengths_A": [3.994, 3.994, 17.179], "face": "(001)", "cells_in_the_ending": 1, "outer_planes_before_relaxing": "ZrAl, Al₂ at 2.2 Å", "on_the_relaxed_bare_face": "each element's outermost atom lies at a depth of 0.0 Å for Al and 0.2 Å for Zr", "note": "The lattice lengths are the unstrained crystal's, and the bare levels the strained film's.", "bare_work_function_eV": 4.26}, "fit": "5 cells of ZrAl₃(001) on 2 of ZnSe₂(100), with [120] along [011], in 78.9 Å² and 176 atoms; the film is strained by −0.6% and −0.6% in the plane and +0.4% along its normal", "values": {"electron_barrier_eV": 1.16, "hole_barrier_eV": 0.49, "work_of_separation_J_per_m2": 2.09, "shortest_distance_across_A": 2.44, "interface_dipole_eV": -0.6}, "standard_errors": {}, "definitions": {"electron_barrier_eV": "The substrate's conduction edge less the Fermi level.", "hole_barrier_eV": "The Fermi level less the substrate's valence edge.", "work_of_separation_J_per_m2": "The energy to part the interface into two relaxed slabs, with the film still strained.", "shortest_distance_across_A": "The shortest distance between an atom of the substrate and one of the film.", "interface_dipole_eV": "How far joining raises the film's levels against the substrate's, from where a common vacuum level puts them."}, "search": ["the learned potential PET-MAD, with D3's dispersion, relaxed 32 placings of 2 pairs of endings, and has a work of separation of 2.14 J/m² for this one", "ZnSe₂ ends, before relaxing and in one cell of its face, in Se₂, Zn₂ at 0.7 Å, Se₂ at 1.4 Å", "ZrAl₃ ends, before relaxing and in one cell of its face, in ZrAl, Al₂ at 2.2 Å"], "other_endings": ["in the same DFT with ZrAl₃ ending in Al₂, ZrAl at 2.2 Å, which ranks 0.09 J/m² behind: electron barrier 1.56 eV, hole barrier 0.09 eV, dipole −1.03 eV and work of separation 2.03 J/m², with a bare work function of 4.23 eV for ZrAl₃ and Al–Se nearest across (its joined cell's furthest atom, of Se, moved 2.15 Å; less sure, for charge in r²SCAN's own bands, a rearranged joined cell and the start of a reaction or of mixing)"], "bonding": "shortest distance across 2.44 Å (Al–Se, the film's atom first); contacts within 1.17 times their covalent radii and 0.7 Å of both atoms' shortest: Al–Se 6.3 per nm² at 2.44–2.74 Å, Zr–Se 11.4 per nm² at 2.65–2.91 Å", "structure": {"cell_A": [[6.28, 6.28, 0.0], [-6.28, 6.28, 0.0], [0.0, 0.0, 56.0]], "symbols": "Se Se Zn Zn Se Se Se Se Zn Zn Se Se Se Se Zn Zn Se Se Se Se Zn Zn Se Se Se Se Zn Zn Se Se Se Se Zn Zn Se Se Se Se Zn Zn Se Se Se Se Zn Zn Se Se Se Se Zn Zn Se Se Se Se Zn Zn Se Se Se Se Zn Zn Se Se Se Se Zn Zn Se Se Se Se Zn Zn Se Se Se Se Zn Zn Se Se Se Se Zn Zn Se Se Se Se Zn Zn Se Se Al Al Al Zr Al Al Zr Al Al Al Al Zr Al Al Zr Al Al Al Al Zr Al Al Zr Al Al Al Al Zr Al Al Zr Al Al Al Al Zr Al Al Zr Al Al Al Al Zr Al Al Zr Al Al Al Al Zr Al Al Zr Al Al Al Al Zr Al Al Zr Al Al Al Al Zr Al Al Zr Al Al Al Al Zr Al Al Zr Al", "substrate_atoms": 96, "positions_from_the_learned_potential_A": [[3.84, 3.96, 7.57], [-0.7, 7.1, 7.58], [-0.21, 3.19, 8.54], [-2.92, 6.32, 8.54], [2.44, 2.52, 8.86], [0.7, 5.67, 8.86], [3.85, 5.58, 10.85], [-0.7, 8.72, 10.85], [-6.21, 6.25, 11.37], [3.08, 3.11, 11.37], [-3.83, 6.97, 12.15], [0.69, 3.83, 12.16], [3.82, 3.82, 13.91], [-0.68, 6.96, 13.91], [0.0, 3.14, 14.59], [-3.14, 6.28, 14.59], [2.46, 2.46, 15.28], [0.68, 5.6, 15.28], [3.82, 5.6, 17.05], [-0.68, 8.74, 17.05], [0.0, 0.0, 17.73], [3.14, 3.14, 17.73], [-3.82, 6.96, 18.42], [0.68, 3.82, 18.42], [3.82, 3.82, 20.19], [-0.68, 6.96, 20.19], [0.0, 3.14, 20.87], [-3.14, 6.28, 20.87], [2.46, 2.46, 21.56], [0.68, 5.6, 21.56], [3.82, 5.6, 23.33], [-0.68, 8.74, 23.33], [0.0, 0.0, 24.01], [3.14, 3.14, 24.01], [-3.82, 6.96, 24.7], [0.68, 3.82, 24.7], [-2.42, 10.05, 26.41], [-0.69, 6.98, 26.43], [-0.06, 3.11, 27.36], [-3.13, 6.3, 26.95], [-3.79, 8.67, 27.78], [0.64, 5.6, 27.82], [3.47, 5.73, 29.63], [-0.36, 8.86, 29.76], [5.68, 6.52, 29.72], [-2.59, 9.63, 29.71], [-3.77, 8.74, 31.77], [0.98, 5.47, 31.72], [-2.44, 3.96, 7.57], [-0.7, 0.82, 7.58], [-0.21, 9.47, 8.54], [3.36, 6.32, 8.54], [2.44, 8.8, 8.86], [-5.58, 5.67, 8.86], [-2.43, 5.58, 10.85], [-0.7, 2.44, 10.85], [0.07, 6.25, 11.37], [3.08, 9.39, 11.37], [2.45, 6.97, 12.15], [0.69, 10.11, 12.16], [-2.46, 3.82, 13.91], [5.6, 6.96, 13.91], [0.0, 9.42, 14.59], [3.14, 6.28, 14.59], [2.46, 8.74, 15.28], [0.68, 11.88, 15.28], [-2.46, 5.6, 17.05], [-0.68, 2.46, 17.05], [0.0, 6.28, 17.73], [-3.14, 3.14, 17.73], [2.46, 6.96, 18.42], [0.68, 10.1, 18.42], [-2.46, 3.82, 20.19], [5.6, 6.96, 20.19], [0.0, 9.42, 20.87], [3.14, 6.28, 20.87], [2.46, 8.74, 21.56], [0.68, 11.88, 21.56], [-2.46, 5.6, 23.33], [-0.68, 2.46, 23.33], [0.0, 6.28, 24.01], [-3.14, 3.14, 24.01], [2.46, 6.96, 24.7], [0.68, 10.1, 24.7], [-2.41, 3.87, 26.51], [-0.65, 0.69, 26.44], [-0.03, 9.4, 27.31], [3.23, 6.24, 27.22], [2.51, 8.86, 27.94], [-5.55, 5.6, 27.81], [-2.45, 5.65, 30.9], [-0.31, 2.59, 29.82], [-0.48, 6.5, 29.82], [-2.53, 3.42, 29.95], [2.28, 8.72, 31.77], [0.42, 11.74, 31.72], [2.13, 2.6, 48.43], [-0.38, 1.35, 48.43], [-1.01, 5.74, 46.31], [0.25, 3.23, 46.22], [-0.38, 1.35, 44.18], [2.13, 2.6, 44.18], [0.25, 3.23, 42.15], [-4.77, 7.0, 42.04], [-0.38, 1.35, 39.89], [2.14, 2.61, 39.89], [0.26, 3.24, 37.82], [-4.76, 7.0, 37.64], [-1.63, 3.88, 35.64], [0.85, 5.11, 35.61], [-1.04, 5.7, 33.43], [0.23, 3.22, 33.58], [-0.38, 7.63, 48.43], [-2.89, 6.37, 48.43], [2.76, 4.49, 46.31], [-2.26, 8.26, 46.22], [-2.9, 6.37, 44.18], [-0.38, 7.63, 44.18], [-2.26, 8.26, 42.15], [-1.01, 5.75, 42.04], [-2.89, 6.37, 39.89], [-0.37, 7.63, 39.89], [-2.26, 8.26, 37.79], [-1.01, 5.75, 37.64], [2.15, 2.61, 35.63], [-1.62, 10.12, 35.59], [2.73, 4.48, 33.58], [-2.19, 8.25, 33.6], [0.87, 11.4, 48.43], [-1.64, 10.14, 48.43], [4.01, 8.26, 46.31], [5.27, 5.74, 46.22], [-1.64, 10.14, 44.18], [0.88, 11.4, 44.18], [5.27, 5.75, 42.15], [0.25, 9.51, 42.04], [-1.63, 10.14, 39.89], [0.88, 11.4, 39.89], [5.29, 5.74, 37.82], [0.25, 9.5, 37.64], [3.34, 6.38, 35.63], [-0.35, 1.34, 35.66], [4.07, 8.27, 33.67], [5.22, 5.77, 33.66], [-1.64, 3.86, 48.43], [2.13, 8.88, 48.43], [-4.78, 7.0, 46.31], [-3.52, 4.49, 46.22], [2.13, 8.89, 44.18], [-1.64, 3.86, 44.18], [-3.52, 4.49, 42.15], [4.02, 8.26, 42.04], [2.14, 8.88, 39.89], [-1.63, 3.86, 39.89], [-3.52, 4.48, 37.81], [4.02, 8.25, 37.64], [0.88, 11.39, 35.62], [-2.87, 6.39, 35.59], [-4.77, 7.01, 33.6], [-3.49, 4.47, 33.58], [3.38, 6.37, 48.43], [0.88, 5.12, 48.43], [0.25, 9.51, 46.31], [1.5, 7.0, 46.22], [0.87, 5.12, 44.18], [3.39, 6.37, 44.18], [1.51, 7.0, 42.15], [2.76, 4.49, 42.04], [0.88, 5.12, 39.89], [3.39, 6.38, 39.89], [1.5, 7.0, 37.78], [2.78, 4.5, 37.63], [-0.34, 7.61, 35.57], [2.12, 8.92, 35.62], [0.27, 9.58, 33.47], [1.51, 7.03, 33.58]], "relaxed_positions_A": [[3.84, 3.96, 7.57], [-0.7, 7.1, 7.58], [-0.21, 3.19, 8.54], [-2.92, 6.32, 8.54], [2.44, 2.52, 8.86], [0.7, 5.67, 8.86], [3.85, 5.58, 10.85], [-0.7, 8.72, 10.85], [-6.21, 6.25, 11.37], [3.08, 3.11, 11.37], [-3.83, 6.97, 12.15], [0.69, 3.83, 12.16], [3.82, 3.82, 13.91], [-0.68, 6.96, 13.91], [0.0, 3.14, 14.59], [-3.14, 6.28, 14.59], [2.46, 2.46, 15.28], [0.68, 5.6, 15.28], [3.82, 5.6, 17.05], [-0.68, 8.74, 17.05], [0.0, 0.0, 17.73], [3.14, 3.14, 17.73], [-3.82, 6.96, 18.42], [0.68, 3.82, 18.42], [3.82, 3.82, 20.19], [-0.68, 6.96, 20.19], [0.0, 3.14, 20.87], [-3.14, 6.28, 20.87], [2.46, 2.46, 21.56], [0.68, 5.6, 21.56], [3.82, 5.6, 23.33], [-0.68, 8.74, 23.33], [0.0, 0.0, 24.01], [3.14, 3.14, 24.01], [-3.82, 6.96, 24.7], [0.68, 3.82, 24.7], [-2.41, 10.07, 26.42], [-0.68, 6.99, 26.44], [-0.06, 3.12, 27.37], [-3.13, 6.31, 26.96], [-3.77, 8.69, 27.79], [0.66, 5.61, 27.81], [3.49, 5.76, 29.64], [-0.35, 8.88, 29.77], [5.7, 6.54, 29.74], [-2.58, 9.66, 29.73], [-3.78, 8.74, 31.78], [1.01, 5.53, 31.77], [-2.44, 3.96, 7.57], [-0.7, 0.82, 7.58], [-0.21, 9.47, 8.54], [3.36, 6.32, 8.54], [2.44, 8.8, 8.86], [-5.58, 5.67, 8.86], [-2.43, 5.58, 10.85], [-0.7, 2.44, 10.85], [0.07, 6.25, 11.37], [3.08, 9.39, 11.37], [2.45, 6.97, 12.15], [0.69, 10.11, 12.16], [-2.46, 3.82, 13.91], [5.6, 6.96, 13.91], [0.0, 9.42, 14.59], [3.14, 6.28, 14.59], [2.46, 8.74, 15.28], [0.68, 11.88, 15.28], [-2.46, 5.6, 17.05], [-0.68, 2.46, 17.05], [0.0, 6.28, 17.73], [-3.14, 3.14, 17.73], [2.46, 6.96, 18.42], [0.68, 10.1, 18.42], [-2.46, 3.82, 20.19], [5.6, 6.96, 20.19], [0.0, 9.42, 20.87], [3.14, 6.28, 20.87], [2.46, 8.74, 21.56], [0.68, 11.88, 21.56], [-2.46, 5.6, 23.33], [-0.68, 2.46, 23.33], [0.0, 6.28, 24.01], [-3.14, 3.14, 24.01], [2.46, 6.96, 24.7], [0.68, 10.1, 24.7], [-2.4, 3.89, 26.52], [-0.62, 0.7, 26.45], [-0.03, 9.39, 27.31], [3.26, 6.25, 27.22], [2.52, 8.85, 27.93], [-5.54, 5.6, 27.83], [-2.42, 5.65, 30.88], [-0.29, 2.61, 29.82], [-0.46, 6.52, 29.82], [-2.53, 3.41, 29.97], [2.27, 8.73, 31.83], [0.45, 11.7, 31.73], [2.11, 2.6, 48.49], [-0.4, 1.34, 48.49], [-1.03, 5.74, 46.38], [0.23, 3.23, 46.29], [-0.4, 1.35, 44.24], [2.11, 2.6, 44.24], [0.23, 3.23, 42.22], [-4.79, 7.0, 42.11], [-0.4, 1.35, 39.96], [2.12, 2.6, 39.96], [0.23, 3.24, 37.83], [-4.78, 7.0, 37.69], [-1.65, 3.87, 35.68], [0.83, 5.11, 35.65], [-1.06, 5.68, 33.45], [0.18, 3.2, 33.68], [-0.4, 7.62, 48.49], [-2.91, 6.37, 48.49], [2.74, 4.49, 46.38], [-2.28, 8.25, 46.29], [-2.91, 6.37, 44.24], [-0.4, 7.62, 44.24], [-2.28, 8.25, 42.22], [-1.02, 5.74, 42.11], [-2.91, 6.37, 39.96], [-0.39, 7.63, 39.96], [-2.28, 8.25, 37.8], [-1.02, 5.76, 37.7], [2.13, 2.61, 35.68], [-1.64, 10.12, 35.64], [2.72, 4.47, 33.61], [-2.21, 8.25, 33.63], [0.85, 11.39, 48.49], [-1.65, 10.14, 48.49], [3.99, 8.25, 46.38], [5.25, 5.74, 46.29], [-1.66, 10.14, 44.24], [0.86, 11.39, 44.24], [5.26, 5.74, 42.22], [0.23, 9.51, 42.11], [-1.65, 10.14, 39.96], [0.86, 11.4, 39.96], [5.27, 5.74, 37.83], [0.23, 9.51, 37.68], [3.34, 6.37, 35.68], [-0.38, 1.35, 35.71], [4.05, 8.24, 33.73], [5.19, 5.75, 33.64], [-1.66, 3.86, 48.49], [2.11, 8.88, 48.49], [-4.8, 7.0, 46.38], [-3.54, 4.49, 46.29], [2.11, 8.88, 44.24], [-1.66, 3.86, 44.24], [-3.54, 4.49, 42.22], [4.0, 8.25, 42.11], [2.12, 8.88, 39.96], [-1.65, 3.86, 39.96], [-3.53, 4.48, 37.81], [3.99, 8.25, 37.7], [0.87, 11.38, 35.66], [-2.88, 6.38, 35.63], [-4.8, 7.02, 33.62], [-3.51, 4.46, 33.62], [3.37, 6.37, 48.49], [0.86, 5.11, 48.49], [0.23, 9.51, 46.38], [1.48, 7.0, 46.29], [0.85, 5.12, 44.24], [3.37, 6.37, 44.24], [1.49, 7.0, 42.22], [2.74, 4.49, 42.11], [0.86, 5.11, 39.96], [3.38, 6.37, 39.96], [1.48, 7.0, 37.8], [2.75, 4.49, 37.68], [-0.37, 7.6, 35.62], [2.11, 8.91, 35.66], [0.23, 9.57, 33.5], [1.5, 7.03, 33.64]], "largest_force_eV_per_A": 0.022}, "notes_on_the_results": {"warnings": ["The joined cell has rearranged, moving an atom of Se in ZnSe₂ by 2.0 Å, and another search could end elsewhere.", "The crystals have begun to react or mix, and the values include that. These atoms have lost at least half of their shortest bonds to their own crystal, and are bonded to the other: 1 Se of ZnSe₂ (from Se to Al), 3 Se of ZnSe₂ (from Zn to Al) and 1 Se of ZnSe₂ (from Zn to Zr)."]}, "run_times": ["structure search with the learned potential PET-MAD and D3 (176 atoms): 394 s on 16 vCPUs (AMD EPYC).", "r²SCAN+rVV10 potentials and edges of a bulk crystal in our DFT code (12 atoms): 4 s on 16 vCPUs (AMD EPYC).", "HSE06 band edges of a bulk crystal in our DFT code (12 atoms): 35 s on 16 vCPUs (Intel Xeon).", "r²SCAN+rVV10 relaxation of a slab in our DFT code, 5 runs (80 to 176 atoms): 51 to 1,047 s each on 16 vCPUs (AMD EPYC, Intel Xeon).", "r²SCAN+rVV10 single point of a slab in our DFT code, 5 runs (80 to 176 atoms): 54 to 1,255 s each on 16 vCPUs (Intel Xeon)."]}